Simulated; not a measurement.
{"material": "I4/mmm WSi₂(110) on Cc Ga₂Se₃(010)", "family": "metals on semiconductors and insulators", "design": {"substrate": "Ga2Se3", "film": "WSi2", "fit": 1}, "method": "One abrupt interface between two stoichiometric slabs in vacuum, at 0 K, with the film strained to the substrate. Indices are on the axes of each space group's standard setting. Each crystal was relaxed beforehand in r²SCAN+rVV10 in VASP. The learned potential PET-MAD ranked its faces and endings, and with D3 chose the arrangement, and but for magnetic metals and some other magnets set the film's thinning and inner displacements and each slab's far face, which DFT holds as they are. r²SCAN+rVV10 in our DFT code (PAW, 480 eV, dipole correction) relaxed up to 6 Å on each side of the interface, and the same atoms of each slab alone, for up to three pairs of endings. The values are those of the pair with the highest work of separation less the cost of its two cuts, which is the potential's less what the bare slabs gain in DFT. Band edges are those of the unstrained bulk crystals in HSE06, plus any spin–orbit shift from r²SCAN in VASP, lined up by the atoms' potentials in each slab's middle, and followed to the interface along any field there.", "check_against_measurements": {"summary": "The barriers were compared with published measurements on 249 pairs, whatever face was measured and with a pair's two barriers related by its measured gap, and were 0.45 eV off for electrons and 0.53 for holes (root mean square), with the largest misses on wide gaps. Their differences between two substrates under one metal beat predicting none, though for electrons only narrowly without the gaps of over 5 eV, but those between two metals on one substrate didn't: they were 0.44 eV off against 0.38, though 70% of those measured at 0.2 eV or more had the right sign. The works were compared with those of 62 pairs, mostly from liquid drops on ceramics or glass and then raised by 28% (the median by which the solid metals' calculated surface energies exceed their liquids' measured surface tensions), and were 0.76 J/m² too high on average, most of all on nitrides, SiC and diamond, and their differences were worse than predicting none (1.04 against 0.54 J/m²). The dipole is unchecked. Where two metals' barriers were calculated to differ by 0.65 eV or more, the measured difference was typically a third of that, so a ranking of metals is the calculation's, and may not hold in real contacts. The 25 electron barriers that were calculated at 0.6 eV or less, with 1.5 eV or more for holes, were 0.5 eV too low on average. About a fifth of the library was added after this comparison: most of its magnets, ordered alloys and semimetals, every crystal of over 24 atoms, and those with Pr, Nd or a noble gas. Eleven electron barriers with those metals, seven of them Cr's, were then 0.77 eV off, or 0.43 without Cr on BN, which was 2.2 eV too low. Three more were stopped unfinished.", "properties": {"electron barrier": {"bar": "missed, with an error in a change of substrate of 0.63 eV, against a bar of 0.40 and 1.31 for predicting no change", "least_change_taken_as_resolved": "0.65 eV"}, "hole barrier": {"bar": "missed, with an error in a change of substrate of 0.80 eV, against a bar of 0.40 and 1.71 for predicting no change", "least_change_taken_as_resolved": "0.8 eV"}}, "failed": {"a barrier's change between two metals on one substrate": "an error of 0.44 eV, against a bar of 0.40 and 0.38 for predicting no change", "work of separation": "an error in a change of 1.04 J/m², against a bar of 0.45 and 0.54 for predicting no change"}}, "known_limit": "Against measurements of liquid metals on crystals with a gap, this method's works of separation did worse than predicting no change. They are those of ideal, clean faces, and can be many times the measured ones, above all on diamond, SiC and nitrides. Our DFT code often warns that a k-mesh, which is shifted off Γ, lacks the crystal's symmetry. For 107 bulk crystals with that warning, the HSE06 gaps were within 0.1 eV of VASP's. Its effect on the slabs is untested.", "warnings": ["Nothing tests how far the two crystals would react in time, or whether this interface could be grown. Other faces, endings or oxygen contents can give very different values."], "substrate": {"formula": "Ga2Se3", "space_group": "Cc", "lattice_lengths_A": [6.68, 11.665, 6.658], "face": "(010)", "cells_in_the_ending": 1, "outer_planes_before_relaxing": "GaSe₂, Ga₂Se₂ at 2.0 Å", "on_the_relaxed_bare_face": "each element's outermost atom lies at a depth of 0.0 Å for Se and 0.6 Å for Ga", "hse06_gap_eV": 2.06, "r2scan_rvv10_gap_without_spin_orbit_coupling_eV": 1.6, "spin_orbit_coupling_included": true, "bare_ionisation_energy_eV": 5.8, "bare_electron_affinity_eV": 3.75}, "film": {"formula": "WSi2", "space_group": "I4/mmm", "lattice_lengths_A": [3.204, 3.204, 7.795], "face": "(110)", "cells_in_the_ending": 1, "outer_planes_before_relaxing": "WSi₂, WSi₂ at 2.3 Å", "on_the_relaxed_bare_face": "each element's outermost atom lies at a depth of 0.0 Å for Si and 0.1 Å for W", "note": "The lattice lengths are the unstrained crystal's, and the bare levels the strained film's.", "bare_work_function_eV": 4.31}, "fit": "7 cells of WSi₂(110) on 3 of Ga₂Se₃(010), with [001] along [101], in 126.4 Å² and 246 atoms; the film is strained by +2.5% and −0.3% in the plane and +0.1% along its normal", "values": {"electron_barrier_eV": 0.93, "hole_barrier_eV": 1.12, "work_of_separation_J_per_m2": 1.19, "shortest_distance_across_A": 2.48, "interface_dipole_eV": -0.38}, "standard_errors": {}, "definitions": {"electron_barrier_eV": "The substrate's conduction edge less the Fermi level.", "hole_barrier_eV": "The Fermi level less the substrate's valence edge.", "work_of_separation_J_per_m2": "The energy to part the interface into two relaxed slabs, with the film still strained.", "shortest_distance_across_A": "The shortest distance between an atom of the substrate and one of the film.", "interface_dipole_eV": "How far joining raises the film's levels against the substrate's, from where a common vacuum level puts them."}, "search": ["the learned potential PET-MAD, with D3's dispersion, relaxed 32 placings, and has a work of separation of 1.32 J/m² for this one", "Ga₂Se₃ ends, before relaxing and in one cell of its face, in GaSe₂, Ga₂Se₂ at 2.0 Å", "WSi₂ ends, before relaxing and in one cell of its face, in WSi₂, WSi₂ at 2.3 Å"], "other_endings": [], "bonding": "shortest distance across 2.48 Å (Si–Se, the film's atom first); contacts within 1.17 times their covalent radii and 0.7 Å of both atoms' shortest: Si–Se 0.8 per nm² at 2.48 Å, Si–Ga 1.6 per nm² at 2.54–2.66 Å, W–Ga 2.4 per nm² at 2.58–3.02 Å, W–Se 4.7 per nm² at 2.61–2.79 Å", "structure": {"cell_A": [[4.516, 6.327, 0.0], [-15.457, 6.327, 0.0], [0.0, 0.0, 50.4]], "symbols": "Se Se Ga Se Ga Ga Se Ga Se Se Se Se Ga Se Ga Ga Se Ga Se Se Se Se Ga Se Ga Ga Se Ga Se Se Se Se Ga Se Ga Ga Se Ga Se Se Se Se Ga Se Ga Ga Se Ga Se Se Se Se Ga Se Ga Ga Se Ga Se Se Se Se Ga Se Ga Ga Se Ga Se Se Se Se Ga Se Ga Ga Se Ga Se Se Se Se Ga Se Ga Ga Se Ga Se Se Se Se Ga Se Ga Ga Se Ga Se Se Se Se Ga Se Ga Ga Se Ga Se Se Se Se Ga Se Ga Ga Se Ga Se Se W Si Si W Si Si W Si Si W Si Si W Si Si W Si Si W Si Si W Si Si W Si Si W Si Si W Si Si W Si Si W Si Si W Si Si W Si Si W Si Si W Si Si W Si Si W Si Si W Si Si W Si Si W Si Si W Si Si W Si Si W Si Si W Si Si W Si Si W Si Si W Si Si W Si Si W Si Si W Si Si W Si Si W Si Si W Si Si W Si Si W Si Si W Si Si W Si Si W Si Si W Si Si W Si Si", "substrate_atoms": 120, "positions_from_the_learned_potential_A": [[-11.12, 5.34, 7.59], [-8.68, 8.62, 7.75], [-2.51, 6.4, 8.2], [-5.51, 8.56, 9.58], [-3.2, 9.31, 9.68], [-12.03, 6.08, 9.66], [-9.88, 11.74, 9.87], [-6.53, 9.49, 11.6], [-10.97, 5.49, 11.68], [-8.76, 8.44, 11.69], [-5.43, 8.44, 13.54], [-9.75, 11.82, 13.56], [-3.22, 9.49, 13.6], [-11.11, 5.43, 15.42], [-8.76, 6.13, 15.5], [-6.5, 9.3, 15.57], [-8.85, 8.59, 15.64], [-5.48, 6.33, 17.46], [-5.35, 8.66, 17.5], [-9.83, 11.6, 17.52], [-11.02, 5.27, 19.37], [-8.68, 8.66, 19.39], [-2.15, 6.33, 19.43], [-5.52, 8.59, 21.25], [-3.18, 9.3, 21.33], [-12.09, 6.13, 21.4], [-9.92, 11.75, 21.47], [-6.55, 9.49, 23.29], [-10.94, 5.5, 23.34], [-8.76, 8.44, 23.36], [-5.46, 8.48, 25.29], [-9.54, 11.79, 25.12], [-3.19, 9.46, 25.33], [-11.05, 5.66, 27.22], [-8.61, 6.17, 27.3], [-6.64, 9.6, 27.08], [-8.85, 8.65, 27.26], [-5.07, 6.34, 29.34], [-6.11, 8.83, 29.3], [-10.07, 11.76, 29.11], [2.2, 5.34, 7.59], [0.12, 2.29, 7.75], [-9.17, 6.4, 8.2], [-12.17, 8.56, 9.58], [-9.86, 9.31, 9.68], [1.28, 6.08, 9.66], [-1.08, 5.41, 9.87], [-13.19, 9.49, 11.6], [2.35, 5.49, 11.68], [0.04, 2.11, 11.69], [-12.09, 8.44, 13.54], [-0.95, 5.5, 13.56], [-9.88, 9.49, 13.6], [2.21, 5.43, 15.42], [-10.9, 12.46, 15.5], [-13.16, 9.3, 15.57], [-0.05, 2.26, 15.64], [-12.14, 6.33, 17.46], [-12.01, 8.66, 17.5], [-1.03, 5.27, 17.52], [2.29, 5.27, 19.37], [0.12, 2.33, 19.39], [-8.81, 6.33, 19.43], [-12.18, 8.59, 21.25], [-9.83, 9.3, 21.33], [1.22, 6.13, 21.4], [-1.12, 5.43, 21.47], [2.25, 3.17, 23.29], [2.38, 5.5, 23.34], [0.04, 2.11, 23.36], [-12.12, 8.47, 25.23], [-0.87, 5.53, 25.26], [-9.9, 9.49, 25.22], [2.32, 5.53, 26.89], [-10.82, 12.47, 26.93], [2.2, 3.11, 27.2], [-0.06, 2.23, 27.24], [-12.22, 6.26, 29.29], [-11.76, 8.65, 28.94], [-0.29, 4.97, 29.09], [-4.46, 5.34, 7.59], [-2.03, 8.62, 7.75], [4.15, 6.4, 8.2], [-3.37, 2.24, 9.58], [-1.06, 2.98, 9.68], [-5.38, 6.08, 9.66], [-7.74, 5.41, 9.87], [-4.39, 3.16, 11.6], [-4.31, 5.49, 11.68], [-2.1, 8.44, 11.69], [-3.29, 2.11, 13.54], [-7.61, 5.5, 13.56], [-1.08, 3.17, 13.6], [-4.45, 5.43, 15.42], [-2.1, 6.13, 15.5], [-4.36, 2.97, 15.57], [-2.19, 8.59, 15.64], [1.18, 6.33, 17.46], [-3.21, 2.33, 17.5], [-7.69, 5.27, 17.52], [-4.36, 5.27, 19.37], [-2.02, 8.66, 19.39], [4.51, 6.33, 19.43], [-3.38, 2.26, 21.25], [-1.03, 2.97, 21.33], [-5.43, 6.13, 21.4], [-7.78, 5.43, 21.47], [-4.41, 3.17, 23.29], [-4.28, 5.5, 23.34], [-2.11, 8.44, 23.36], [-3.31, 2.18, 25.26], [-7.57, 5.47, 25.3], [-1.07, 3.21, 25.23], [-4.25, 5.55, 27.12], [-1.85, 5.98, 27.35], [-4.48, 3.12, 27.21], [-2.19, 8.48, 27.4], [1.89, 6.28, 29.19], [-3.31, 2.33, 29.13], [-7.36, 5.17, 29.09], [-2.01, 5.47, 42.66], [-0.48, 7.61, 42.81], [-3.54, 3.32, 42.8], [-4.27, 2.3, 40.47], [-2.76, 4.41, 40.54], [-1.26, 6.52, 40.54], [-2.01, 5.47, 38.26], [-0.5, 7.58, 38.26], [-3.52, 3.35, 38.26], [-4.27, 2.3, 36.02], [-2.76, 4.42, 36.03], [-1.26, 6.52, 36.04], [-2.01, 5.47, 33.83], [-0.51, 7.58, 33.78], [-3.52, 3.35, 33.76], [-3.91, 6.78, 31.62], [-2.75, 4.46, 31.52], [-1.32, 6.56, 31.5], [2.14, 7.27, 42.66], [-0.85, 3.09, 42.81], [0.61, 5.13, 42.8], [-0.13, 4.11, 40.47], [1.38, 6.22, 40.54], [-1.63, 2.0, 40.54], [2.13, 7.27, 38.26], [-0.87, 3.07, 38.26], [0.62, 5.16, 38.26], [-0.13, 4.11, 36.02], [1.39, 6.23, 36.03], [-1.63, 1.99, 36.03], [2.14, 7.28, 33.8], [-0.88, 3.07, 33.77], [0.61, 5.15, 33.78], [-4.25, 2.29, 31.59], [1.34, 6.24, 31.64], [-1.59, 2.02, 31.54], [1.76, 2.75, 42.66], [3.29, 4.9, 42.81], [0.23, 0.61, 42.8], [4.02, 5.92, 40.47], [1.01, 1.7, 40.54], [2.51, 3.81, 40.54], [1.76, 2.75, 38.26], [3.27, 4.87, 38.26], [0.25, 0.64, 38.26], [4.02, 5.92, 36.0], [1.01, 1.71, 36.01], [2.51, 3.8, 36.02], [1.76, 2.76, 33.78], [3.28, 4.88, 33.71], [0.24, 0.64, 33.69], [-0.15, 4.15, 31.58], [1.0, 1.79, 31.44], [2.48, 3.82, 31.48], [-9.55, 10.89, 42.66], [-12.54, 6.71, 42.81], [-11.08, 8.75, 42.8], [-11.81, 7.73, 40.47], [-10.31, 9.84, 40.54], [-13.32, 5.62, 40.54], [-9.56, 10.89, 38.26], [-12.56, 6.68, 38.26], [-11.07, 8.77, 38.26], [-11.82, 7.73, 36.01], [-10.3, 9.84, 36.02], [-13.32, 5.61, 36.02], [-9.57, 10.89, 33.79], [-12.56, 6.69, 33.76], [-11.07, 8.78, 33.74], [4.02, 5.91, 31.43], [-10.24, 9.81, 31.52], [-13.28, 5.58, 31.63], [-9.92, 6.37, 42.66], [-8.4, 8.51, 42.81], [-6.94, 10.56, 42.8], [-7.67, 9.53, 40.47], [-10.68, 5.32, 40.54], [-9.18, 7.42, 40.54], [-9.93, 6.37, 38.26], [-8.42, 8.49, 38.26], [-6.92, 10.58, 38.26], [-7.67, 9.54, 36.01], [-10.68, 5.33, 36.01], [-9.18, 7.42, 36.02], [-9.94, 6.38, 33.77], [-8.42, 8.49, 33.73], [-6.91, 10.58, 33.73], [-11.85, 7.74, 31.5], [-10.57, 5.29, 31.46], [-9.17, 7.41, 31.44], [-5.78, 8.18, 42.66], [-8.77, 3.99, 42.81], [-7.31, 6.04, 42.8], [-8.04, 5.02, 40.47], [-6.53, 7.13, 40.54], [-5.03, 9.23, 40.54], [-5.79, 8.18, 38.26], [-8.79, 3.97, 38.26], [-7.29, 6.06, 38.26], [-8.05, 5.02, 36.02], [-6.53, 7.14, 36.03], [-5.04, 9.23, 36.03], [-5.77, 8.19, 33.81], [-8.79, 3.96, 33.77], [-7.3, 6.06, 33.8], [-7.63, 9.53, 31.57], [-6.53, 7.12, 31.67], [-4.89, 9.21, 31.46], [-6.15, 3.66, 42.66], [-4.63, 5.8, 42.81], [-3.17, 7.84, 42.8], [-3.9, 6.82, 40.47], [-2.39, 8.93, 40.54], [-5.4, 4.71, 40.54], [-6.16, 3.66, 38.26], [-4.64, 5.78, 38.26], [-3.15, 7.87, 38.26], [-3.9, 6.83, 36.03], [-2.39, 8.94, 36.04], [-5.4, 4.71, 36.04], [-6.16, 3.65, 33.82], [-4.64, 5.77, 33.78], [-3.14, 7.88, 33.77], [-8.0, 5.04, 31.59], [-2.34, 8.92, 31.45], [-5.37, 4.63, 31.58]], "relaxed_positions_A": [[-11.12, 5.34, 7.59], [-8.68, 8.62, 7.75], [-2.51, 6.4, 8.2], [-5.51, 8.56, 9.58], [-3.2, 9.31, 9.68], [-12.03, 6.08, 9.66], [-9.88, 11.74, 9.87], [-6.53, 9.49, 11.6], [-10.97, 5.49, 11.68], [-8.76, 8.44, 11.69], [-5.43, 8.44, 13.54], [-9.75, 11.82, 13.56], [-3.22, 9.49, 13.6], [-11.11, 5.43, 15.42], [-8.76, 6.13, 15.5], [-6.5, 9.3, 15.57], [-8.85, 8.59, 15.64], [-5.48, 6.33, 17.46], [-5.35, 8.66, 17.5], [-9.83, 11.6, 17.52], [-11.02, 5.27, 19.37], [-8.68, 8.66, 19.39], [-2.15, 6.33, 19.43], [-5.52, 8.59, 21.25], [-3.18, 9.3, 21.33], [-12.09, 6.13, 21.4], [-9.92, 11.75, 21.47], [-6.55, 9.49, 23.29], [-10.94, 5.5, 23.34], [-8.76, 8.44, 23.36], [-5.46, 8.5, 25.29], [-9.53, 11.82, 25.1], [-3.19, 9.48, 25.33], [-11.06, 5.68, 27.21], [-8.61, 6.18, 27.31], [-6.64, 9.62, 27.1], [-8.86, 8.67, 27.23], [-5.01, 6.36, 29.31], [-6.16, 8.8, 29.33], [-10.11, 11.77, 29.06], [2.2, 5.34, 7.59], [0.12, 2.29, 7.75], [-9.17, 6.4, 8.2], [-12.17, 8.56, 9.58], [-9.86, 9.31, 9.68], [1.28, 6.08, 9.66], [-1.08, 5.41, 9.87], [-13.19, 9.49, 11.6], [2.35, 5.49, 11.68], [0.04, 2.11, 11.69], [-12.09, 8.44, 13.54], [-0.95, 5.5, 13.56], [-9.88, 9.49, 13.6], [2.21, 5.43, 15.42], [-10.9, 12.46, 15.5], [-13.16, 9.3, 15.57], [-0.05, 2.26, 15.64], [-12.14, 6.33, 17.46], [-12.01, 8.66, 17.5], [-1.03, 5.27, 17.52], [2.29, 5.27, 19.37], [0.12, 2.33, 19.39], [-8.81, 6.33, 19.43], [-12.18, 8.59, 21.25], [-9.83, 9.3, 21.33], [1.22, 6.13, 21.4], [-1.12, 5.43, 21.47], [2.25, 3.17, 23.29], [2.38, 5.5, 23.34], [0.04, 2.11, 23.36], [-12.12, 8.48, 25.22], [-0.88, 5.56, 25.25], [-9.91, 9.52, 25.21], [2.3, 5.56, 26.86], [-10.83, 12.52, 26.89], [2.22, 3.14, 27.2], [-0.06, 2.29, 27.23], [-12.28, 6.33, 29.26], [-11.73, 8.71, 28.92], [-0.25, 5.04, 29.12], [-4.46, 5.34, 7.59], [-2.03, 8.62, 7.75], [4.15, 6.4, 8.2], [-3.37, 2.24, 9.58], [-1.06, 2.98, 9.68], [-5.38, 6.08, 9.66], [-7.74, 5.41, 9.87], [-4.39, 3.16, 11.6], [-4.31, 5.49, 11.68], [-2.1, 8.44, 11.69], [-3.29, 2.11, 13.54], [-7.61, 5.5, 13.56], [-1.08, 3.17, 13.6], [-4.45, 5.43, 15.42], [-2.1, 6.13, 15.5], [-4.36, 2.97, 15.57], [-2.19, 8.59, 15.64], [1.18, 6.33, 17.46], [-3.21, 2.33, 17.5], [-7.69, 5.27, 17.52], [-4.36, 5.27, 19.37], [-2.02, 8.66, 19.39], [4.51, 6.33, 19.43], [-3.38, 2.26, 21.25], [-1.03, 2.97, 21.33], [-5.43, 6.13, 21.4], [-7.78, 5.43, 21.47], [-4.41, 3.17, 23.29], [-4.28, 5.5, 23.34], [-2.11, 8.44, 23.36], [-3.3, 2.18, 25.25], [-7.57, 5.49, 25.29], [-1.08, 3.25, 25.22], [-4.23, 5.55, 27.1], [-1.83, 6.01, 27.37], [-4.46, 3.12, 27.22], [-2.18, 8.51, 27.4], [2.0, 6.34, 29.19], [-3.22, 2.41, 29.14], [-7.33, 5.16, 29.07], [-2.01, 5.45, 42.69], [-0.48, 7.59, 42.85], [-3.54, 3.31, 42.84], [-4.27, 2.29, 40.51], [-2.76, 4.4, 40.58], [-1.26, 6.5, 40.58], [-2.01, 5.45, 38.3], [-0.5, 7.57, 38.3], [-3.52, 3.33, 38.3], [-4.27, 2.28, 36.05], [-2.76, 4.4, 36.04], [-1.26, 6.5, 36.05], [-2.01, 5.45, 33.82], [-0.52, 7.56, 33.78], [-3.53, 3.34, 33.77], [-3.9, 6.75, 31.61], [-2.75, 4.43, 31.53], [-1.36, 6.54, 31.43], [2.14, 7.26, 42.69], [-0.85, 3.07, 42.85], [0.61, 5.11, 42.84], [-0.13, 4.09, 40.51], [1.38, 6.2, 40.58], [-1.63, 1.98, 40.58], [2.13, 7.26, 38.3], [-0.87, 3.05, 38.3], [0.62, 5.14, 38.3], [-0.12, 4.09, 36.05], [1.39, 6.21, 36.04], [-1.63, 1.97, 36.05], [2.14, 7.25, 33.8], [-0.88, 3.05, 33.78], [0.61, 5.13, 33.78], [-4.27, 2.3, 31.61], [1.32, 6.24, 31.63], [-1.62, 2.02, 31.54], [1.76, 2.74, 42.69], [3.29, 4.88, 42.85], [0.23, 0.6, 42.84], [4.02, 5.9, 40.51], [1.01, 1.69, 40.58], [2.51, 3.79, 40.58], [1.76, 2.74, 38.3], [3.27, 4.86, 38.3], [0.25, 0.62, 38.3], [4.02, 5.9, 36.03], [1.01, 1.69, 36.02], [2.51, 3.79, 36.03], [1.77, 2.73, 33.76], [3.28, 4.86, 33.7], [0.24, 0.63, 33.71], [-0.14, 4.13, 31.58], [0.99, 1.77, 31.44], [2.46, 3.79, 31.43], [-9.55, 10.87, 42.69], [-12.54, 6.69, 42.85], [-11.08, 8.73, 42.84], [-11.81, 7.71, 40.51], [-10.3, 9.82, 40.58], [-13.32, 5.6, 40.58], [-9.56, 10.87, 38.3], [-12.56, 6.66, 38.3], [-11.06, 8.75, 38.3], [-11.81, 7.71, 36.03], [-10.31, 9.82, 36.04], [-13.33, 5.59, 36.04], [-9.57, 10.88, 33.8], [-12.56, 6.66, 33.76], [-11.06, 8.75, 33.74], [3.99, 5.92, 31.43], [-10.22, 9.79, 31.52], [-13.28, 5.53, 31.58], [-9.92, 6.35, 42.69], [-8.4, 8.5, 42.85], [-6.94, 10.54, 42.84], [-7.67, 9.52, 40.51], [-10.68, 5.3, 40.58], [-9.17, 7.41, 40.58], [-9.93, 6.35, 38.3], [-8.42, 8.47, 38.3], [-6.92, 10.56, 38.3], [-7.67, 9.52, 36.04], [-10.68, 5.31, 36.03], [-9.18, 7.4, 36.03], [-9.94, 6.36, 33.77], [-8.42, 8.47, 33.74], [-6.92, 10.55, 33.74], [-11.83, 7.7, 31.49], [-10.58, 5.29, 31.44], [-9.19, 7.39, 31.45], [-5.78, 8.16, 42.69], [-8.77, 3.98, 42.85], [-7.31, 6.02, 42.84], [-8.04, 5.0, 40.51], [-6.53, 7.11, 40.58], [-5.03, 9.21, 40.58], [-5.78, 8.16, 38.3], [-8.79, 3.95, 38.3], [-7.29, 6.04, 38.3], [-8.05, 5.0, 36.05], [-6.53, 7.12, 36.04], [-5.04, 9.21, 36.06], [-5.77, 8.17, 33.81], [-8.79, 3.95, 33.78], [-7.29, 6.04, 33.8], [-7.66, 9.52, 31.57], [-6.5, 7.09, 31.67], [-4.91, 9.2, 31.44], [-6.15, 3.64, 42.69], [-4.62, 5.78, 42.85], [-3.16, 7.83, 42.84], [-3.9, 6.81, 40.51], [-2.39, 8.92, 40.58], [-5.4, 4.69, 40.58], [-6.16, 3.64, 38.3], [-4.64, 5.76, 38.3], [-3.15, 7.85, 38.3], [-3.9, 6.8, 36.06], [-2.39, 8.92, 36.05], [-5.41, 4.69, 36.05], [-6.17, 3.63, 33.83], [-4.64, 5.75, 33.78], [-3.14, 7.86, 33.78], [-8.0, 5.02, 31.6], [-2.33, 8.91, 31.46], [-5.4, 4.62, 31.56]], "largest_force_eV_per_A": 0.042}, "run_times": ["structure search with the learned potential PET-MAD and D3 (246 atoms): 310 s on 16 vCPUs (AMD EPYC).", "r²SCAN+rVV10 potentials and edges of a bulk crystal in our DFT code (10 atoms): 39 s on 16 vCPUs (AMD EPYC).", "HSE06 band edges of a bulk crystal in our DFT code (10 atoms): 19 s on 16 vCPUs (AMD EPYC).", "r²SCAN+rVV10 relaxation of a slab in our DFT code, 3 runs (120 to 246 atoms): 126 to 1,466 s each on 16 vCPUs (Intel Xeon).", "r²SCAN+rVV10 single point of a slab in our DFT code (246 atoms): 627 s on 60 vCPUs (Intel Xeon).", "r²SCAN+rVV10 single point of a slab in our DFT code, 2 runs (120 to 126 atoms): 61 to 329 s each on 16 vCPUs (Intel Xeon)."]}